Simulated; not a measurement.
{"material": "P6₃/mmc Sm(0001) on Immm RbO(011)", "family": "metals on semiconductors and insulators", "design": {"substrate": "RbO", "film": "Sm", "fit": 1}, "method": "One abrupt interface between two stoichiometric slabs in vacuum, at 0 K, with the film strained to the substrate. Indices are on the axes of each space group's standard setting. Each crystal was relaxed beforehand in r²SCAN+rVV10 in VASP. The learned potential PET-MAD ranked its faces and endings, and with D3 chose the arrangement, and but for magnetic metals and some other magnets set the film's thinning and inner displacements and each slab's far face, which DFT holds as they are. r²SCAN+rVV10 in our DFT code (PAW, 480 eV, dipole correction) relaxed up to 6 Å on each side of the interface, and the same atoms of each slab alone, for up to three pairs of endings. The values are those of the pair with the highest work of separation less the cost of its two cuts, which is the potential's less what the bare slabs gain in DFT. Band edges are those of the unstrained bulk crystals in HSE06, plus any spin–orbit shift from r²SCAN in VASP, lined up by the atoms' potentials in each slab's middle, and followed to the interface along any field there.", "check_against_measurements": {"summary": "The barriers were compared with published measurements on 249 pairs, whatever face was measured and with a pair's two barriers related by its measured gap, and were 0.45 eV off for electrons and 0.53 for holes (root mean square), with the largest misses on wide gaps. Their differences between two substrates under one metal beat predicting none, though for electrons only narrowly without the gaps of over 5 eV, but those between two metals on one substrate didn't: they were 0.44 eV off against 0.38, though 70% of those measured at 0.2 eV or more had the right sign. The works were compared with those of 62 pairs, mostly from liquid drops on ceramics or glass and then raised by 28% (the median by which the solid metals' calculated surface energies exceed their liquids' measured surface tensions), and were 0.76 J/m² too high on average, most of all on nitrides, SiC and diamond, and their differences were worse than predicting none (1.04 against 0.54 J/m²). The dipole is unchecked. Where two metals' barriers were calculated to differ by 0.65 eV or more, the measured difference was typically a third of that, so a ranking of metals is the calculation's, and may not hold in real contacts. The 25 electron barriers that were calculated at 0.6 eV or less, with 1.5 eV or more for holes, were 0.5 eV too low on average. About a fifth of the library was added after this comparison: most of its magnets, ordered alloys and semimetals, every crystal of over 24 atoms, and those with Pr, Nd or a noble gas. Eleven electron barriers with those metals, seven of them Cr's, were then 0.77 eV off, or 0.43 without Cr on BN, which was 2.2 eV too low. Three more were stopped unfinished.", "properties": {"electron barrier": {"bar": "missed, with an error in a change of substrate of 0.63 eV, against a bar of 0.40 and 1.31 for predicting no change", "least_change_taken_as_resolved": "0.65 eV"}, "hole barrier": {"bar": "missed, with an error in a change of substrate of 0.80 eV, against a bar of 0.40 and 1.71 for predicting no change", "least_change_taken_as_resolved": "0.8 eV"}}, "failed": {"a barrier's change between two metals on one substrate": "an error of 0.44 eV, against a bar of 0.40 and 0.38 for predicting no change", "work of separation": "an error in a change of 1.04 J/m², against a bar of 0.45 and 0.54 for predicting no change"}}, "known_limit": "Against measurements of liquid metals on crystals with a gap, this method's works of separation did worse than predicting no change. They are those of ideal, clean faces, and can be many times the measured ones, above all on diamond, SiC and nitrides. Where our DFT code holds a lanthanide's 4f shell in the core, it uses pslibrary's PAW files with an added f projector. That projector was set by agreement with VASP, so a repeat in VASP isn't wholly independent. Our DFT code often warns that a k-mesh, which is shifted off Γ, lacks the crystal's symmetry. For 107 bulk crystals with that warning, the HSE06 gaps were within 0.1 eV of VASP's. Its effect on the slabs is untested.", "warnings": ["The 4f electrons of Sm are held in the core, as for a trivalent atom, by pslibrary's PAW files with an added f projector that was set by agreement with VASP.", "Nothing tests how far the two crystals would react in time, or whether this interface could be grown. Other faces, endings or oxygen contents can give very different values."], "substrate": {"formula": "RbO", "space_group": "Immm", "lattice_lengths_A": [4.14, 5.951, 7.025], "face": "(011)", "cells_in_the_ending": 1, "outer_planes_before_relaxing": "Rb, O at 0.5 Å, O at 1.7 Å, Rb at 2.2 Å", "on_the_relaxed_bare_face": "each element's outermost atom lies at a depth of 0.0 Å for Rb and 0.6 Å for O", "hse06_gap_eV": 3.5, "r2scan_rvv10_gap_without_spin_orbit_coupling_eV": 2.21, "spin_orbit_coupling_included": true, "bare_ionisation_energy_eV": 2.63, "bare_electron_affinity_eV": -0.87}, "film": {"formula": "Sm", "space_group": "P6_3/mmc", "lattice_lengths_A": [3.631, 3.631, 11.685], "face": "(0001)", "cells_in_the_ending": 1, "outer_planes_before_relaxing": "Sm, Sm at 2.9 Å", "note": "The lattice lengths are the unstrained crystal's, and the bare levels the strained film's.", "bare_work_function_eV": 3.43}, "fit": "14 cells of Sm(0001) on 8 of RbO(011), with [5-4-10] along [01-1], in 152.5 Å² and 184 atoms; the film is strained by −0.5% and −4.2% in the plane and +1.5% along its normal", "values": {"electron_barrier_eV": 2.63, "hole_barrier_eV": 0.86, "work_of_separation_J_per_m2": 0.27, "shortest_distance_across_A": 4.13, "interface_dipole_eV": 1.66}, "standard_errors": {}, "definitions": {"electron_barrier_eV": "The substrate's conduction edge less the Fermi level.", "hole_barrier_eV": "The Fermi level less the substrate's valence edge.", "work_of_separation_J_per_m2": "The energy to part the interface into two relaxed slabs, with the film still strained.", "shortest_distance_across_A": "The shortest distance between an atom of the substrate and one of the film.", "interface_dipole_eV": "How far joining raises the film's levels against the substrate's, from where a common vacuum level puts them."}, "search": ["the learned potential PET-MAD, with D3's dispersion, relaxed 32 placings, and has a work of separation of 0.40 J/m² for this one", "RbO ends, before relaxing and in one cell of its face, in Rb, O at 0.5 Å, O at 1.7 Å, Rb at 2.2 Å", "Sm ends, before relaxing and in one cell of its face, in Sm, Sm at 2.9 Å", "the potential has no spin, and was given Y in place of Sm"], "other_endings": [], "bonding": "shortest distance across 4.13 Å (Sm–Rb, the film's atom first); contacts within 1.17 times their covalent radii and 0.7 Å of both atoms' shortest: Sm–Rb 12.5 per nm² at 4.13–4.84 Å", "structure": {"cell_A": [[0.0, 9.207, 0.0], [-16.56, 0.0, 0.0], [0.0, 0.0, 43.2]], "symbols": "Rb O O Rb Rb O O Rb Rb O O Rb Rb O O Rb Rb O O Rb Rb O O Rb Rb O O Rb Rb O O Rb Rb O O Rb Rb O O Rb Rb O O Rb Rb O O Rb Rb O O Rb Rb O O Rb Rb O O Rb Rb O O Rb Rb O O Rb Rb O O Rb Rb O O Rb Rb O O Rb Rb O O Rb Rb O O Rb Rb O O Rb Rb O O Rb Rb O O Rb Rb O O Rb Rb O O Rb Rb O O Rb Rb O O Rb Rb O O Rb Rb O O Rb Rb O O Rb Sm Sm Sm Sm Sm Sm Sm Sm Sm Sm Sm Sm Sm Sm Sm Sm Sm Sm Sm Sm Sm Sm Sm Sm Sm Sm Sm Sm Sm Sm Sm Sm Sm Sm Sm Sm Sm Sm Sm Sm Sm Sm Sm Sm Sm Sm Sm Sm Sm Sm Sm Sm Sm Sm Sm Sm", "substrate_atoms": 128, "positions_from_the_learned_potential_A": [[-12.43, 1.63, 7.33], [-12.44, 4.46, 7.89], [-10.37, 0.84, 9.04], [-10.36, 3.65, 9.58], [-10.35, 0.91, 11.9], [-10.35, 3.7, 12.44], [-12.42, 0.08, 13.59], [-12.42, 2.88, 14.13], [-12.42, 0.15, 16.44], [-12.42, 2.95, 16.98], [-12.42, 3.93, 18.13], [-10.34, 2.13, 18.68], [-12.38, 3.97, 21.02], [-10.32, 2.14, 21.53], [-10.32, 3.15, 22.62], [-12.39, 1.4, 23.34], [-14.5, 6.23, 7.33], [-14.51, 9.06, 7.89], [-12.44, 5.44, 9.04], [-12.43, 8.25, 9.58], [-12.42, 5.51, 11.9], [-12.42, 8.31, 12.44], [-14.49, 4.68, 13.59], [-14.49, 7.48, 14.13], [-14.49, 4.75, 16.44], [-14.49, 7.55, 16.98], [-14.49, 8.53, 18.13], [-12.42, 6.74, 18.68], [-14.46, 8.58, 21.04], [-12.4, 6.74, 21.53], [-12.4, 7.75, 22.64], [-14.45, 5.99, 23.32], [-8.29, 1.63, 7.33], [-8.3, 4.46, 7.89], [-6.23, 0.84, 9.04], [-6.22, 3.65, 9.58], [-6.21, 0.91, 11.9], [-6.21, 3.7, 12.44], [-8.28, 0.08, 13.59], [-8.28, 2.88, 14.13], [-8.28, 0.15, 16.44], [-8.28, 2.95, 16.98], [-8.28, 3.93, 18.13], [-6.2, 2.13, 18.69], [-8.23, 3.97, 21.05], [-6.17, 2.15, 21.55], [-6.17, 3.15, 22.66], [-8.25, 1.4, 23.34], [-10.36, 6.23, 7.33], [-10.37, 9.06, 7.89], [-8.3, 5.44, 9.04], [-8.29, 8.25, 9.58], [-8.28, 5.51, 11.9], [-8.28, 8.31, 12.44], [-10.35, 4.68, 13.59], [-10.35, 7.48, 14.13], [-10.35, 4.75, 16.44], [-10.35, 7.55, 16.98], [-10.35, 8.53, 18.13], [-8.28, 6.74, 18.69], [-10.32, 8.57, 21.05], [-8.24, 6.74, 21.56], [-8.26, 7.75, 22.66], [-10.33, 5.96, 23.33], [-4.15, 1.63, 7.33], [-4.16, 4.46, 7.89], [-2.09, 0.84, 9.04], [-2.08, 3.65, 9.58], [-2.07, 0.91, 11.9], [-2.07, 3.7, 12.44], [-4.14, 0.08, 13.59], [-4.14, 2.88, 14.13], [-4.14, 0.15, 16.44], [-4.14, 2.95, 16.98], [-4.14, 3.93, 18.13], [-2.07, 2.14, 18.69], [-4.11, 3.98, 21.06], [-2.03, 2.16, 21.54], [-2.02, 3.16, 22.65], [-4.09, 1.39, 23.34], [-6.22, 6.23, 7.33], [-6.23, 9.06, 7.89], [-4.16, 5.44, 9.04], [-4.15, 8.25, 9.58], [-4.14, 5.51, 11.9], [-4.14, 8.31, 12.44], [-6.21, 4.68, 13.59], [-6.21, 7.48, 14.13], [-6.21, 4.75, 16.44], [-6.21, 7.55, 16.98], [-6.21, 8.53, 18.13], [-4.14, 6.74, 18.69], [-6.19, 8.57, 21.06], [-4.11, 6.76, 21.56], [-4.1, 7.79, 22.65], [-6.17, 6.02, 23.41], [-0.01, 1.63, 7.33], [-0.02, 4.46, 7.89], [-14.51, 0.84, 9.04], [-14.5, 3.65, 9.58], [-14.49, 0.91, 11.9], [-14.49, 3.7, 12.44], [-0.0, 0.08, 13.59], [-0.0, 2.88, 14.13], [-0.0, 0.15, 16.44], [-0.0, 2.95, 16.98], [-0.0, 3.93, 18.13], [-14.49, 2.13, 18.68], [-16.53, 3.99, 21.03], [-14.46, 2.15, 21.52], [-14.45, 3.17, 22.61], [-16.5, 1.42, 23.34], [-2.08, 6.23, 7.33], [-2.09, 9.06, 7.89], [-0.02, 5.44, 9.04], [-0.01, 8.25, 9.58], [-0.0, 5.51, 11.9], [-0.0, 8.31, 12.44], [-2.07, 4.68, 13.59], [-2.07, 7.48, 14.13], [-2.07, 4.75, 16.44], [-2.07, 7.55, 16.98], [-2.07, 8.53, 18.13], [-16.56, 6.74, 18.69], [-2.04, 8.59, 21.04], [-16.53, 6.77, 21.55], [-16.52, 7.78, 22.65], [-2.02, 6.02, 23.34], [-16.02, 2.7, 35.87], [-15.6, 4.72, 33.04], [-0.99, 4.06, 30.06], [-15.65, 4.66, 27.27], [-1.82, 0.07, 35.87], [-1.4, 2.09, 33.04], [-3.38, 1.44, 30.04], [-1.46, 2.02, 27.28], [-0.64, 5.99, 35.87], [-0.22, 8.01, 33.04], [-2.18, 7.37, 30.04], [-0.24, 7.95, 27.17], [-5.37, 0.73, 35.87], [-4.95, 2.75, 33.04], [-6.93, 2.13, 30.05], [-5.01, 2.71, 27.24], [-4.19, 6.65, 35.87], [-3.77, 8.66, 33.04], [-5.72, 8.04, 30.08], [-3.8, 8.59, 27.21], [-3.01, 3.36, 35.87], [-2.58, 5.38, 33.04], [-4.55, 4.72, 30.1], [-2.64, 5.31, 27.35], [-8.92, 1.39, 35.87], [-8.5, 3.4, 33.04], [-10.48, 2.79, 30.06], [-8.54, 3.41, 27.24], [-7.74, 7.3, 35.87], [-7.32, 0.11, 33.04], [-9.27, 8.7, 30.08], [-7.3, 0.08, 27.29], [-6.55, 4.02, 35.87], [-6.13, 6.03, 33.04], [-8.11, 5.4, 30.1], [-6.16, 5.99, 27.43], [-12.47, 2.04, 35.87], [-12.05, 4.06, 33.04], [-14.02, 3.42, 30.05], [-12.08, 4.05, 27.25], [-11.29, 7.96, 35.87], [-10.86, 0.77, 33.04], [-12.83, 0.13, 30.06], [-10.85, 0.76, 27.34], [-10.1, 4.67, 35.87], [-9.68, 6.69, 33.04], [-11.66, 6.07, 30.05], [-9.69, 6.68, 27.33], [-14.83, 8.62, 35.87], [-14.41, 1.43, 33.04], [-16.39, 0.78, 30.05], [-14.44, 1.38, 27.31], [-13.65, 5.33, 35.87], [-13.23, 7.35, 33.04], [-15.2, 6.72, 30.02], [-13.23, 7.34, 27.2]], "relaxed_positions_A": [[-12.43, 1.63, 7.33], [-12.44, 4.46, 7.89], [-10.37, 0.84, 9.04], [-10.36, 3.65, 9.58], [-10.35, 0.91, 11.9], [-10.35, 3.7, 12.44], [-12.42, 0.08, 13.59], [-12.42, 2.88, 14.13], [-12.42, 0.15, 16.44], [-12.42, 2.95, 16.98], [-12.42, 3.93, 18.13], [-10.35, 2.12, 18.68], [-12.38, 3.99, 20.99], [-10.32, 2.16, 21.57], [-10.31, 3.2, 22.62], [-12.4, 1.39, 23.3], [-14.5, 6.23, 7.33], [-14.51, 9.06, 7.89], [-12.44, 5.44, 9.04], [-12.43, 8.25, 9.58], [-12.42, 5.51, 11.9], [-12.42, 8.31, 12.44], [-14.49, 4.68, 13.59], [-14.49, 7.48, 14.13], [-14.49, 4.75, 16.44], [-14.49, 7.55, 16.98], [-14.49, 8.53, 18.13], [-12.42, 6.73, 18.68], [-14.48, 8.6, 21.01], [-12.41, 6.76, 21.56], [-12.41, 7.79, 22.63], [-14.47, 5.96, 23.27], [-8.29, 1.63, 7.33], [-8.3, 4.46, 7.89], [-6.23, 0.84, 9.04], [-6.22, 3.65, 9.58], [-6.21, 0.91, 11.9], [-6.21, 3.7, 12.44], [-8.28, 0.08, 13.59], [-8.28, 2.88, 14.13], [-8.28, 0.15, 16.44], [-8.28, 2.95, 16.98], [-8.28, 3.93, 18.13], [-6.21, 2.13, 18.68], [-8.24, 4.0, 21.01], [-6.18, 2.16, 21.57], [-6.18, 3.19, 22.64], [-8.26, 1.36, 23.28], [-10.36, 6.23, 7.33], [-10.37, 9.06, 7.89], [-8.3, 5.44, 9.04], [-8.29, 8.25, 9.58], [-8.28, 5.51, 11.9], [-8.28, 8.31, 12.44], [-10.35, 4.68, 13.59], [-10.35, 7.48, 14.13], [-10.35, 4.75, 16.44], [-10.35, 7.55, 16.98], [-10.35, 8.53, 18.13], [-8.28, 6.73, 18.68], [-10.34, 8.6, 21.0], [-8.25, 6.76, 21.54], [-8.26, 7.81, 22.58], [-10.32, 6.0, 23.29], [-4.15, 1.63, 7.33], [-4.16, 4.46, 7.89], [-2.09, 0.84, 9.04], [-2.08, 3.65, 9.58], [-2.07, 0.91, 11.9], [-2.07, 3.7, 12.44], [-4.14, 0.08, 13.59], [-4.14, 2.88, 14.13], [-4.14, 0.15, 16.44], [-4.14, 2.95, 16.98], [-4.14, 3.93, 18.13], [-2.07, 2.12, 18.68], [-4.12, 4.01, 21.0], [-2.03, 2.16, 21.53], [-2.04, 3.2, 22.59], [-4.09, 1.39, 23.26], [-6.22, 6.23, 7.33], [-6.23, 9.06, 7.89], [-4.16, 5.44, 9.04], [-4.15, 8.25, 9.58], [-4.14, 5.51, 11.9], [-4.14, 8.31, 12.44], [-6.21, 4.68, 13.59], [-6.21, 7.48, 14.13], [-6.21, 4.75, 16.44], [-6.21, 7.55, 16.98], [-6.21, 8.53, 18.13], [-4.14, 6.73, 18.68], [-6.18, 8.6, 20.99], [-4.12, 6.77, 21.58], [-4.11, 7.83, 22.62], [-6.19, 6.01, 23.33], [-0.01, 1.63, 7.33], [-0.02, 4.46, 7.89], [-14.51, 0.84, 9.04], [-14.5, 3.65, 9.58], [-14.49, 0.91, 11.9], [-14.49, 3.7, 12.44], [0.0, 0.08, 13.59], [0.0, 2.88, 14.13], [0.0, 0.15, 16.44], [0.0, 2.95, 16.98], [0.0, 3.93, 18.13], [-14.49, 2.12, 18.68], [-16.54, 4.01, 20.98], [-14.45, 2.16, 21.53], [-14.45, 3.21, 22.58], [-16.52, 1.42, 23.28], [-2.08, 6.23, 7.33], [-2.09, 9.06, 7.89], [-0.02, 5.44, 9.04], [-0.01, 8.25, 9.58], [0.0, 5.51, 11.9], [0.0, 8.31, 12.44], [-2.07, 4.68, 13.59], [-2.07, 7.48, 14.13], [-2.07, 4.75, 16.44], [-2.07, 7.55, 16.98], [-2.07, 8.53, 18.13], [-16.56, 6.73, 18.68], [-2.04, 8.6, 21.01], [-16.55, 6.77, 21.59], [-16.54, 7.81, 22.66], [-2.06, 5.97, 23.31], [-16.07, 2.65, 35.9], [-15.64, 4.67, 33.07], [-0.97, 4.07, 30.09], [-15.64, 4.68, 27.28], [-1.87, 0.02, 35.9], [-1.45, 2.04, 33.07], [-3.39, 1.44, 30.04], [-1.45, 2.03, 27.26], [-0.69, 5.94, 35.9], [-0.27, 7.96, 33.07], [-2.16, 7.39, 30.01], [-0.26, 7.98, 26.99], [-5.42, 0.68, 35.9], [-5.0, 2.7, 33.07], [-6.92, 2.13, 30.03], [-5.01, 2.74, 27.11], [-4.24, 6.6, 35.9], [-3.82, 8.61, 33.07], [-5.7, 8.04, 30.08], [-3.84, 8.61, 27.1], [-3.05, 3.31, 35.9], [-2.63, 5.33, 33.07], [-4.53, 4.71, 30.14], [-2.62, 5.31, 27.4], [-8.97, 1.34, 35.9], [-8.55, 3.35, 33.07], [-10.46, 2.8, 30.04], [-8.56, 3.4, 27.11], [-7.79, 7.26, 35.9], [-7.36, 0.06, 33.07], [-9.25, 8.69, 30.11], [-7.34, 0.08, 27.28], [-6.6, 3.97, 35.9], [-6.18, 5.98, 33.07], [-8.11, 5.38, 30.13], [-6.16, 5.96, 27.46], [-12.52, 1.99, 35.9], [-12.1, 4.01, 33.07], [-14.0, 3.43, 30.06], [-12.11, 4.04, 27.18], [-11.34, 7.91, 35.9], [-10.91, 0.72, 33.07], [-12.81, 0.12, 30.11], [-10.87, 0.73, 27.38], [-10.15, 4.62, 35.9], [-9.73, 6.64, 33.07], [-11.67, 6.06, 30.06], [-9.68, 6.65, 27.34], [-14.88, 8.57, 35.9], [-14.46, 1.38, 33.07], [-16.39, 0.77, 30.09], [-14.45, 1.36, 27.37], [-13.7, 5.28, 35.9], [-13.28, 7.3, 33.07], [-15.2, 6.74, 30.0], [-13.22, 7.35, 27.07]], "largest_force_eV_per_A": 0.073}, "run_times": ["structure search with the learned potential PET-MAD and D3 (184 atoms): 294 s on 16 vCPUs (AMD EPYC).", "r²SCAN+rVV10 potentials and edges of a bulk crystal in our DFT code (4 atoms): 5 s on 16 vCPUs (AMD EPYC).", "HSE06 band edges of a bulk crystal in our DFT code (4 atoms): 6 s on 16 vCPUs (AMD EPYC).", "r²SCAN+rVV10 relaxation of a slab in our DFT code, 2 runs (128 to 184 atoms): 257 to 1,475 s each on 16 vCPUs (Intel Xeon).", "r²SCAN+rVV10 single point of a slab in our DFT code, 2 runs (128 to 184 atoms): 331 to 1,031 s each on 16 vCPUs (AMD EPYC, Intel Xeon).", "r²SCAN+rVV10 relaxation of a slab in our DFT code (56 atoms): 456 s on 16 vCPUs (Intel Xeon).", "r²SCAN+rVV10 single point of a slab in our DFT code (56 atoms): 612 s on 16 vCPUs (AMD EPYC)."]}